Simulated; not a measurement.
{"material": "I4/mcm Ta₂Ni(211) on Fm-3m MgS(100)", "family": "metals on semiconductors and insulators", "design": {"substrate": "MgS", "film": "Ta2Ni", "fit": 1}, "method": "One abrupt interface between two stoichiometric slabs in vacuum, at 0 K, with the film strained to the substrate. Each crystal was relaxed beforehand in r²SCAN+rVV10 in VASP. The learned potential PET-MAD ranked its faces and endings, and with D3 chose the arrangement, and but for a ferromagnet set the film's thinning and inner displacements and each slab's far face, which DFT holds as they are. r²SCAN+rVV10 in our DFT code (PAW, 480 eV, dipole correction) relaxed up to 6 Å on each side of the interface, and the same atoms of each slab alone, for up to three pairs of endings. The values are those of the pair with the highest work of separation less what its two cuts cost in the potential. Band edges are those of the unstrained bulk crystals in HSE06, plus any spin–orbit shift from r²SCAN in VASP, lined up by the atoms' potentials in each slab's middle, and followed to the interface along any field there.", "check_against_measurements": {"summary": "The barriers were compared with published measurements on 249 pairs, whatever face was measured and with a pair's two barriers related by its measured gap, and were 0.45 eV off for electrons and 0.53 for holes (root mean square), with the largest misses on wide gaps. Their differences between two substrates under one metal beat predicting none, though for electrons only narrowly without the gaps of over 5 eV, but those between two metals on one substrate didn't: they were 0.44 eV off against 0.38, though 70% of those measured at 0.2 eV or more had the right sign. The works were compared with those of 62 pairs, mostly from liquid drops on ceramics or glass and then raised by 28% (the median by which the solid metals' calculated surface energies exceed their liquids' measured surface tensions), and were 0.76 J/m² too high on average, most of all on nitrides, SiC and diamond, and their differences were worse than predicting none (1.04 against 0.54 J/m²). The dipole is unchecked. Where two metals' barriers were calculated to differ by 0.65 eV or more, the measured difference was typically a third of that, so a ranking of metals is the calculation's, and may not hold in real contacts. The 25 electron barriers that were calculated at 0.6 eV or less, with 1.5 eV or more for holes, were 0.5 eV too low on average. About a fifth of the library was added after this comparison: most of its magnets, ordered alloys and semimetals, every crystal of over 24 atoms, and those with Pr, Nd or a noble gas. Eleven electron barriers with those metals, seven of them Cr's, were then 0.77 eV off, or 0.43 without Cr on BN, which was 2.2 eV too low. Three more were stopped unfinished.", "properties": {"electron barrier": {"bar": "missed, with an error in a change of substrate of 0.63 eV, against a bar of 0.40 and 1.31 for predicting no change", "least_change_taken_as_resolved": "0.65 eV"}, "hole barrier": {"bar": "missed, with an error in a change of substrate of 0.80 eV, against a bar of 0.40 and 1.71 for predicting no change", "least_change_taken_as_resolved": "0.8 eV"}}, "failed": {"a barrier's change between two metals on one substrate": "an error of 0.44 eV, against a bar of 0.40 and 0.38 for predicting no change", "work of separation": "an error in a change of 1.04 J/m², against a bar of 0.45 and 0.54 for predicting no change"}}, "known_limit": "Against measurements of liquid metals on crystals with a gap, this method's works of separation did worse than predicting no change. They are those of ideal, clean faces, and can be many times the measured ones, above all on diamond, SiC and nitrides. Where a line on other endings gives only their values, their warnings weren't printed. Such an ending may have a field, charge in its bands, next to no gap or rearranged atoms, as about half of those in a test of junctions did. Our DFT code often warns that a k-mesh, which is shifted off Γ, lacks the crystal's symmetry. For 107 bulk crystals with that warning, the HSE06 gaps were within 0.1 eV of VASP's. Its effect on the slabs is untested.", "warnings": ["Nothing tests whether the two crystals would react, or whether this interface could be grown. Other faces, endings or oxygen contents can give very different values."], "substrate": {"formula": "MgS", "space_group": "Fm-3m", "lattice_lengths_A": [5.18, 5.18, 5.18], "face": "(100)", "cells_in_the_ending": 1, "outer_planes_before_relaxing": "MgS, MgS at 2.6 Å", "hse06_gap_eV": 3.83, "spin_orbit_coupling_included": false, "bare_ionisation_energy_eV": 5.99, "bare_electron_affinity_eV": 2.16}, "film": {"formula": "Ta2Ni", "space_group": "I4/mcm", "lattice_lengths_A": [6.167, 6.167, 4.831], "face": "(211)", "cells_in_the_ending": 1, "outer_planes_before_relaxing": "TaNi, Ta₂ at 0.6 Å, TaNi at 1.1 Å, TaNi at 2.5 Å", "bare_work_function_eV": 4.58}, "fit": "3 cells of Ta₂Ni(211) on 9 of MgS(100), with [01-1] along [01-3], in 120.8 Å² and 216 atoms; the film is strained by +4.9% and +0.1% in the plane and −1.9% along its normal", "values": {"electron_barrier_eV": 0.43, "hole_barrier_eV": 3.41, "work_of_separation_J_per_m2": 1.58, "shortest_distance_across_A": 2.27, "interface_dipole_eV": 1.99}, "standard_errors": {}, "definitions": {"electron_barrier_eV": "The substrate's conduction edge less the Fermi level.", "hole_barrier_eV": "The Fermi level less the substrate's valence edge.", "work_of_separation_J_per_m2": "The energy to part the interface into two relaxed slabs, with the film still strained.", "shortest_distance_across_A": "The shortest distance between an atom of the substrate and one of the film.", "interface_dipole_eV": "How far joining raises the film's levels against the substrate's, from where a common vacuum level puts them."}, "search": ["the learned potential PET-MAD, with D3's dispersion, relaxed 30 placings of 3 pairs of endings, and has a work of separation of 1.87 J/m² for this one", "MgS ends, before relaxing and in one cell of its face, in MgS, MgS at 2.6 Å", "Ta₂Ni ends, before relaxing and in one cell of its face, in TaNi, Ta₂ at 0.6 Å, TaNi at 1.1 Å, TaNi at 2.5 Å"], "other_endings": ["in the same DFT with Ta₂Ni ending in Ta, Ta₂ at 0.4 Å, TaNi at 0.9 Å, TaNi at 2.3 Å, which ranks 0.09 J/m² behind: electron barrier 0.56 eV, hole barrier 3.27 eV, dipole +1.59 eV and work of separation 1.64 J/m²", "in the same DFT with Ta₂Ni ending in Ni, TaNi at 1.3 Å, Ta₂ at 1.8 Å, TaNi at 2.3 Å, which ranks 0.47 J/m² behind: electron barrier 1.07 eV, hole barrier 2.76 eV, dipole +1.16 eV and work of separation 1.27 J/m²"], "bonding": "shortest distance across 2.27 Å (Ni–S, the film's atom first); contacts within 1.17 times their covalent radii and 0.7 Å of both atoms' shortest: Ni–S 3.3 per nm² at 2.27–2.48 Å, Ni–Mg 5.8 per nm² at 2.47–3.04 Å, Ta–S 11.6 per nm² at 2.56–2.93 Å, Ta–Mg 14.1 per nm² at 2.83–3.40 Å", "structure": {"cell_A": [[3.663, 7.326, 0.0], [-14.652, 3.663, 0.0], [0.0, 0.0, 40.96]], "symbols": "Mg S Mg S Mg S Mg S Mg S Mg S Mg S Mg S Mg S Mg S Mg S Mg S Mg S Mg S Mg S Mg S Mg S Mg S Mg S Mg S Mg S Mg S Mg S Mg S Mg S Mg S Mg S Mg S Mg S Mg S Mg S Mg S Mg S Mg S Mg S Mg S Mg S Mg S Mg S Mg S Mg S Mg S Mg S Mg S Mg S Mg S Mg S Mg S Mg S Mg S Mg S Mg S Mg S Mg S Mg S Mg S Mg S Mg S Mg S Mg S Mg S Mg S Mg S Ni Ta Ta Ta Ta Ni Ni Ta Ta Ta Ta Ni Ni Ta Ta Ta Ta Ni Ni Ta Ta Ta Ta Ni Ni Ta Ta Ta Ta Ni Ni Ta Ta Ta Ta Ni Ni Ta Ta Ta Ta Ni Ni Ta Ta Ta Ta Ni Ni Ta Ta Ta Ta Ni Ni Ta Ta Ta Ta Ni Ni Ta Ta Ta Ta Ni Ni Ta Ta Ta Ta Ni Ni Ta Ta Ta Ta Ni Ni Ta Ta Ta Ta Ni Ni Ta Ta Ta Ta Ni", "substrate_atoms": 126, "positions_from_the_learned_potential_A": [[-7.33, 7.32, 6.7], [-9.16, 5.49, 6.52], [-9.16, 5.49, 9.13], [-10.99, 7.32, 9.21], [-10.99, 3.66, 11.77], [-9.16, 5.49, 11.77], [-9.16, 5.49, 14.36], [-7.33, 3.66, 14.36], [-10.99, 3.66, 16.95], [-9.16, 5.49, 16.95], [-9.16, 5.46, 19.45], [-10.97, 3.68, 19.64], [-11.17, 3.72, 22.14], [-9.28, 5.56, 22.65], [-10.99, 3.66, 6.7], [-9.16, 9.15, 6.52], [-9.16, 9.16, 9.13], [-10.99, 10.99, 9.21], [-10.99, 7.33, 11.77], [-9.16, 9.16, 11.77], [-9.16, 9.16, 14.36], [-7.33, 7.33, 14.36], [-10.99, 7.33, 16.95], [-9.16, 9.16, 16.95], [-9.14, 9.15, 19.48], [-10.96, 7.3, 19.58], [-11.06, 7.54, 22.06], [-9.17, 9.12, 22.15], [-3.67, 7.32, 6.7], [-5.5, 5.49, 6.52], [-5.49, 5.49, 9.13], [-7.33, 7.32, 9.21], [-7.33, 3.66, 11.77], [-5.49, 5.49, 11.77], [-5.49, 5.49, 14.36], [-3.66, 3.66, 14.36], [-7.33, 3.66, 16.95], [-5.49, 5.49, 16.95], [-5.55, 5.43, 19.44], [-7.41, 3.58, 19.65], [-7.28, 3.24, 22.3], [-5.76, 5.26, 21.91], [-7.33, 3.66, 6.7], [-5.5, 9.15, 6.52], [-5.49, 9.16, 9.13], [-10.99, 3.66, 9.21], [-7.33, 7.33, 11.77], [-5.49, 9.16, 11.77], [-5.49, 9.16, 14.36], [-3.66, 7.33, 14.36], [-7.33, 7.33, 16.95], [-5.49, 9.16, 16.95], [-5.53, 9.13, 19.49], [-7.36, 7.3, 19.61], [-7.37, 7.15, 22.16], [-5.71, 9.16, 22.38], [-0.0, 7.32, 6.7], [-1.83, 5.49, 6.52], [-1.83, 5.49, 9.13], [-3.66, 7.32, 9.21], [-3.66, 3.66, 11.77], [-1.83, 5.49, 11.77], [-1.83, 5.49, 14.36], [-0.0, 3.66, 14.36], [-3.66, 3.66, 16.95], [-1.83, 5.49, 16.95], [-1.82, 5.53, 19.43], [-3.61, 3.69, 19.67], [-3.68, 3.77, 22.22], [-1.74, 5.56, 22.76], [-3.67, 3.66, 6.7], [-5.5, 1.83, 6.52], [-5.49, 1.83, 9.13], [-7.33, 3.66, 9.21], [-3.66, 7.33, 11.77], [-5.49, 1.83, 11.77], [-5.49, 1.83, 14.36], [-0.0, 7.33, 14.36], [-3.66, 7.33, 16.95], [-5.49, 1.83, 16.95], [-5.5, 1.82, 19.54], [-3.68, 7.29, 19.7], [-4.03, 7.0, 22.17], [-5.33, 1.73, 22.22], [-10.99, 7.32, 6.7], [-12.82, 5.49, 6.52], [-12.82, 5.49, 9.13], [-0.0, 3.66, 9.21], [0.0, 0.0, 11.77], [-12.82, 5.49, 11.77], [-12.82, 5.49, 14.36], [-10.99, 3.66, 14.36], [0.0, 0.0, 16.95], [-12.82, 5.49, 16.95], [-12.8, 5.52, 19.48], [-14.62, 3.71, 19.52], [-10.92, 10.91, 21.97], [-12.79, 5.54, 22.3], [3.66, 7.32, 6.7], [1.83, 5.49, 6.52], [1.83, 5.49, 9.13], [-0.0, 7.32, 9.21], [0.0, 3.66, 11.77], [1.83, 5.49, 11.77], [1.83, 5.49, 14.36], [-10.99, 7.33, 14.36], [0.0, 3.66, 16.95], [1.83, 5.49, 16.95], [1.84, 5.55, 19.44], [0.01, 3.73, 19.55], [0.2, 3.73, 22.02], [1.79, 5.57, 21.98], [-0.0, 3.66, 6.7], [-1.83, 1.83, 6.52], [-1.83, 1.83, 9.13], [-3.66, 3.66, 9.21], [0.0, 7.33, 11.77], [-1.83, 1.83, 11.77], [-1.83, 1.83, 14.36], [3.66, 7.33, 14.36], [0.0, 7.33, 16.95], [-1.83, 1.83, 16.95], [-1.78, 1.9, 19.49], [-0.0, 7.37, 19.59], [0.25, 7.55, 22.11], [-1.56, 1.99, 22.28], [-6.17, 9.2, 34.44], [-6.38, 4.64, 34.09], [-3.09, 6.02, 33.83], [-3.57, 8.96, 33.78], [-9.02, 4.15, 33.47], [-5.42, 7.04, 33.48], [-4.83, 5.04, 32.19], [-6.2, 9.12, 31.98], [-6.78, 3.15, 31.62], [-7.13, 6.07, 31.55], [-4.0, 7.4, 31.23], [-9.08, 4.21, 30.99], [-8.41, 2.16, 29.84], [-4.92, 5.07, 29.63], [-6.67, 7.64, 29.31], [-5.83, 1.99, 29.21], [-7.59, 4.54, 28.89], [-4.1, 7.47, 28.68], [-3.43, 5.42, 27.52], [-8.51, 2.23, 27.28], [-5.37, 3.58, 27.01], [-5.72, 6.49, 26.93], [-2.65, 7.85, 26.54], [-7.67, 4.62, 26.34], [-7.01, 2.69, 25.09], [-3.45, 5.54, 24.99], [-5.26, 8.07, 24.74], [-9.3, 3.69, 24.57], [-6.04, 5.08, 24.41], [-2.67, 7.98, 23.98], [-11.06, 10.42, 34.44], [-11.26, 5.86, 34.09], [-7.98, 7.25, 33.83], [-8.46, 10.18, 33.78], [0.75, 1.71, 33.47], [-10.3, 8.26, 33.48], [-9.71, 6.26, 32.19], [-11.08, 10.34, 31.98], [-11.66, 4.37, 31.62], [-12.01, 7.29, 31.55], [-8.88, 8.62, 31.23], [0.68, 1.76, 30.99], [-13.3, 3.39, 29.84], [-9.8, 6.29, 29.63], [-11.56, 8.86, 29.31], [-10.72, 3.21, 29.21], [-12.47, 5.75, 28.89], [-8.98, 8.68, 28.66], [-8.31, 6.64, 27.53], [-13.39, 3.43, 27.27], [-10.23, 4.77, 26.99], [-10.61, 7.69, 26.85], [-7.52, 9.01, 26.49], [-12.61, 5.77, 26.35], [-11.95, 3.74, 25.11], [-8.36, 6.65, 25.04], [-10.11, 9.31, 24.66], [0.32, 1.26, 24.48], [-11.15, 5.98, 24.43], [-7.59, 9.08, 23.84], [-1.29, 7.98, 34.44], [-1.49, 3.42, 34.09], [1.79, 4.8, 33.83], [1.31, 7.74, 33.78], [-4.13, 2.93, 33.47], [-0.53, 5.81, 33.48], [0.06, 3.82, 32.19], [-1.31, 7.9, 31.98], [-1.9, 1.93, 31.62], [-2.24, 4.85, 31.55], [0.89, 6.18, 31.23], [-4.2, 2.99, 30.99], [-3.53, 0.94, 29.84], [-0.03, 3.85, 29.63], [-1.79, 6.42, 29.31], [-0.95, 0.77, 29.21], [-2.7, 3.32, 28.9], [0.78, 6.22, 28.68], [1.45, 4.17, 27.52], [-3.63, 0.98, 27.32], [-0.49, 2.28, 26.95], [-0.88, 5.2, 26.92], [2.26, 6.54, 26.54], [-2.83, 3.33, 26.38], [-2.26, 1.24, 25.14], [1.35, 4.24, 25.05], [-0.44, 6.68, 24.82], [-4.51, 2.35, 24.69], [-1.4, 3.61, 24.41], [2.1, 6.53, 23.96]], "relaxed_positions_A": [[-7.33, 7.32, 6.7], [-9.16, 5.49, 6.52], [-9.16, 5.49, 9.13], [-10.99, 7.32, 9.21], [-10.99, 3.66, 11.77], [-9.16, 5.49, 11.77], [-9.16, 5.49, 14.36], [-7.33, 3.66, 14.36], [-10.99, 3.66, 16.95], [-9.16, 5.49, 16.95], [-9.15, 5.45, 19.51], [-10.97, 3.68, 19.61], [-11.2, 3.71, 22.21], [-9.25, 5.5, 22.75], [-10.99, 3.66, 6.7], [-9.16, 9.15, 6.52], [-9.16, 9.16, 9.13], [-10.99, 10.99, 9.21], [-10.99, 7.33, 11.77], [-9.16, 9.16, 11.77], [-9.16, 9.16, 14.36], [-7.33, 7.33, 14.36], [-10.99, 7.33, 16.95], [-9.16, 9.16, 16.95], [-9.14, 9.15, 19.55], [-10.96, 7.29, 19.56], [-11.09, 7.57, 22.1], [-9.16, 9.11, 22.12], [-3.67, 7.32, 6.7], [-5.5, 5.49, 6.52], [-5.49, 5.49, 9.13], [-7.33, 7.32, 9.21], [-7.33, 3.66, 11.77], [-5.49, 5.49, 11.77], [-5.49, 5.49, 14.36], [-3.66, 3.66, 14.36], [-7.33, 3.66, 16.95], [-5.49, 5.49, 16.95], [-5.55, 5.42, 19.47], [-7.4, 3.59, 19.55], [-7.27, 3.17, 22.45], [-5.74, 5.21, 21.93], [-7.33, 3.66, 6.7], [-5.5, 9.15, 6.52], [-5.49, 9.16, 9.13], [-10.99, 3.66, 9.21], [-7.33, 7.33, 11.77], [-5.49, 9.16, 11.77], [-5.49, 9.16, 14.36], [-3.66, 7.33, 14.36], [-7.33, 7.33, 16.95], [-5.49, 9.16, 16.95], [-5.53, 9.13, 19.6], [-7.35, 7.29, 19.57], [-7.36, 7.13, 22.19], [-5.7, 9.11, 22.33], [-0.0, 7.32, 6.7], [-1.83, 5.49, 6.52], [-1.83, 5.49, 9.13], [-3.66, 7.32, 9.21], [-3.66, 3.66, 11.77], [-1.83, 5.49, 11.77], [-1.83, 5.49, 14.36], [0.0, 3.66, 14.36], [-3.66, 3.66, 16.95], [-1.83, 5.49, 16.95], [-1.81, 5.54, 19.5], [-3.62, 3.71, 19.59], [-3.68, 3.69, 22.25], [-1.77, 5.55, 22.84], [-3.67, 3.66, 6.7], [-5.5, 1.83, 6.52], [-5.49, 1.83, 9.13], [-7.33, 3.66, 9.21], [-3.66, 7.33, 11.77], [-5.49, 1.83, 11.77], [-5.49, 1.83, 14.36], [0.0, 7.33, 14.36], [-3.66, 7.33, 16.95], [-5.49, 1.83, 16.95], [-5.5, 1.83, 19.6], [-3.68, 7.29, 19.64], [-4.0, 6.99, 22.18], [-5.37, 1.68, 22.17], [-10.99, 7.32, 6.7], [-12.82, 5.49, 6.52], [-12.82, 5.49, 9.13], [-0.0, 3.66, 9.21], [0.0, 0.0, 11.77], [-12.82, 5.49, 11.77], [-12.82, 5.49, 14.36], [-10.99, 3.66, 14.36], [0.0, 0.0, 16.95], [-12.82, 5.49, 16.95], [-12.81, 5.53, 19.58], [-14.61, 3.71, 19.49], [-10.94, 10.93, 21.99], [-12.81, 5.54, 22.27], [3.66, 7.32, 6.7], [1.83, 5.49, 6.52], [1.83, 5.49, 9.13], [-0.0, 7.32, 9.21], [0.0, 3.66, 11.77], [1.83, 5.49, 11.77], [1.83, 5.49, 14.36], [-10.99, 7.33, 14.36], [0.0, 3.66, 16.95], [1.83, 5.49, 16.95], [1.83, 5.57, 19.48], [0.03, 3.75, 19.51], [0.2, 3.78, 22.1], [1.79, 5.61, 21.96], [-0.0, 3.66, 6.7], [-1.83, 1.83, 6.52], [-1.83, 1.83, 9.13], [-3.66, 3.66, 9.21], [0.0, 7.33, 11.77], [-1.83, 1.83, 11.77], [-1.83, 1.83, 14.36], [3.66, 7.33, 14.36], [0.0, 7.33, 16.95], [-1.83, 1.83, 16.95], [-1.8, 1.91, 19.55], [-0.01, 7.37, 19.54], [0.3, 7.61, 22.22], [-1.62, 2.06, 22.08], [-6.17, 9.12, 34.51], [-6.37, 4.57, 34.16], [-3.09, 5.95, 33.9], [-3.57, 8.89, 33.85], [-9.01, 4.08, 33.53], [-5.41, 6.96, 33.54], [-4.82, 4.97, 32.26], [-6.19, 9.05, 32.05], [-6.78, 3.07, 31.69], [-7.12, 6.0, 31.62], [-3.99, 7.33, 31.3], [-9.08, 4.13, 31.06], [-8.41, 2.09, 29.91], [-4.91, 5.0, 29.7], [-6.67, 7.57, 29.38], [-5.83, 1.91, 29.27], [-7.59, 4.47, 28.94], [-4.1, 7.39, 28.73], [-3.44, 5.38, 27.57], [-8.5, 2.17, 27.33], [-5.39, 3.54, 27.07], [-5.77, 6.44, 26.94], [-2.64, 7.78, 26.61], [-7.71, 4.56, 26.37], [-7.03, 2.62, 25.12], [-3.46, 5.53, 25.0], [-5.26, 8.05, 24.75], [-9.35, 3.62, 24.62], [-6.05, 5.06, 24.46], [-2.66, 7.87, 24.05], [-11.05, 10.34, 34.51], [-11.26, 5.79, 34.16], [-7.97, 7.17, 33.9], [-8.45, 10.11, 33.85], [0.76, 1.64, 33.53], [-10.3, 8.18, 33.54], [-9.71, 6.19, 32.26], [-11.08, 10.27, 32.05], [-11.66, 4.3, 31.69], [-12.01, 7.22, 31.62], [-8.88, 8.55, 31.3], [0.69, 1.69, 31.06], [-13.29, 3.31, 29.91], [-9.8, 6.22, 29.7], [-11.55, 8.79, 29.38], [-10.71, 3.14, 29.27], [-12.47, 5.68, 28.96], [-8.99, 8.61, 28.71], [-8.32, 6.59, 27.56], [-13.38, 3.38, 27.33], [-10.24, 4.75, 27.06], [-10.63, 7.62, 26.87], [-7.52, 8.96, 26.54], [-12.61, 5.75, 26.39], [-11.92, 3.72, 25.17], [-8.35, 6.62, 25.04], [-10.14, 9.29, 24.72], [0.42, 1.21, 24.57], [-11.13, 5.98, 24.44], [-7.62, 9.03, 23.9], [-1.29, 7.9, 34.51], [-1.49, 3.34, 34.16], [1.79, 4.73, 33.9], [1.32, 7.67, 33.85], [-4.13, 2.86, 33.53], [-0.53, 5.74, 33.54], [0.06, 3.75, 32.26], [-1.31, 7.83, 32.05], [-1.89, 1.85, 31.69], [-2.24, 4.78, 31.62], [0.89, 6.11, 31.3], [-4.2, 2.91, 31.06], [-3.52, 0.87, 29.91], [-0.03, 3.78, 29.7], [-1.78, 6.34, 29.38], [-0.95, 0.69, 29.27], [-2.71, 3.28, 28.95], [0.78, 6.15, 28.73], [1.45, 4.12, 27.57], [-3.61, 0.95, 27.37], [-0.5, 2.25, 27.01], [-0.92, 5.14, 26.95], [2.27, 6.52, 26.57], [-2.88, 3.3, 26.4], [-2.25, 1.23, 25.15], [1.36, 4.2, 25.09], [-0.38, 6.6, 24.83], [-4.55, 2.23, 24.74], [-1.4, 3.56, 24.46], [2.17, 6.54, 24.0]], "largest_force_eV_per_A": 0.017}, "run_times": ["structure search with the learned potential PET-MAD and D3 (216 atoms): 351 s on 16 vCPUs (AMD EPYC).", "r²SCAN+rVV10 potentials and edges of a bulk crystal in our DFT code (2 atoms): 3 s on 16 vCPUs (AMD EPYC).", "HSE06 band edges of a bulk crystal in our DFT code (2 atoms): 4 s on 16 vCPUs (AMD EPYC).", "r²SCAN+rVV10 relaxation of a slab in our DFT code, 7 runs (90 to 216 atoms): 72 to 1,364 s each on 16 vCPUs (AMD EPYC, Intel Xeon).", "r²SCAN+rVV10 single point of a slab in our DFT code, 7 runs (90 to 216 atoms): 34 to 525 s each on 16 vCPUs (AMD EPYC, Intel Xeon)."]}